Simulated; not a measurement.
{"film": "amorphous In–Zn oxide (In:Zn = 1:2)", "defect": "an oxygen vacancy", "series": "Oxygen vacancies in amorphous In–Zn oxide (In:Zn = 1:2), from site to site", "method": "Plane-wave PAW DFT in our DFT code, at the one k-point (¼, ¼, ¼) and at the film's own fixed lattice. r²SCAN found the structures, with the middle of a smooth cutoff at 330 eV in the searches and then at 540 eV. HSE06, DD-PBE0 and HISS are single points at those structures, at 510 eV. DD-PBE0 has 1/ε∞ = 0.249 of exact exchange, by the film's calculated ε∞, and HISS is a double range-separated hybrid. An even number of electrons was relaxed without spin, and then tested for a lower magnetic state in r²SCAN, but in the hybrids only at saddles with a narrow gap. \"HSE06, relaxed\" is no single point, but has each structure converged again in HSE06. At each charge DFT relaxed starting structures about the site, and for a full shell that stayed there a learned potential proposed more. The lowest form at the site was taken, which needn't be the lowest in the cell. Where hops were searched, it then settled, step by step, into any lower minimum that it reaches with its electrons kept, either over less than 0.2 eV or, if that minimum is no hop away, by a way no higher than its lowest hop. Values are for the settled form unless they say otherwise. A vacancy lies at that O site of the perfect film which is left over when all O are matched to those by the least movement, so it can move while trapped electrons stay on some of the same metals. An ionised one often settles at another site, and its main level then includes that move. Annealing, which wasn't done, would let an ionised one find lower sites and the glass close up further about it, and so raise its levels. A hop moves an O or H by over 1.5 Å to another site, or changes what an H is bonded to. It keeps any trapped electrons at every minimum and saddle on its way, and in r²SCAN has a barrier back of at least 0.15 eV. Its barrier is r²SCAN's highest saddle over the start, with no zero-point energy or correction for images. Where it has several, those within 0.1 eV of that one were tested too, and some lower ones, as where its prefactor is large. Its rate adds the waiting time over any of them that lengthens the wait by a quarter or more in some method. An untested one may still be the slowest. A rate is along that one way, and counts no time in any minimum but the start. A hop's end may fall further. A single hop may be undone, so these aren't the activation energies of diffusion. Climbing-image nudged elastic bands (NEBs) ran towards the likeliest neighbouring minima. A saddle was sought at each hump, and any that converged was relaxed down both sides, until saddles, or NEBs with no hump, joined the two ends, or a few rounds had run. The lowest hops found are given, with each sort of end in turn. Rates are from harmonic transition-state theory with quantum modes and no thermal expansion, times Skodje and Truhlar's tunnelling factor for a parabolic barrier. A prefactor is one saddle's rate divided by exp(−barrier/kT), so it includes the zero-point energy, which the barrier leaves out. Every method's rate has r²SCAN's prefactor, in which any other mode within 15 cm⁻¹ of zero counts as 15. The modes are the whole cell's, at the lower cutoff. Structures and charges are r²SCAN's. In, Ga and Zn count as bonded to O within 2.65, 2.35 and 2.5 Å, and to H within 2.45, 2.2 and 2.25. A bond to O is broken or made if it passes that by 0.15 Å on both sides. Coordinates are in Å from the O, the vacant site, the H or the middle of two H.", "film's_making": "The film is modelled by 7 cubic, periodic and stoichiometric cells of 156 atoms, with no surface and no hydrogen of their own. A learned potential cooled each from a melt, at 10 K/ps from 1,900 to 700 K, at no pressure. 1 more of this film's cells was dropped for beginning to crystallise. r²SCAN relaxed the cells to zero pressure, though a cube keeps a shear stress of about 1 GPa, and aged them: it put a vacancy (neutral, and +2) or a proton at each O, or a hydride beside each metal atom, relaxed, undid that and relaxed again, and kept any form that was over 0.04 eV lower with no O–O or metal–metal bond. A wider search can still find lower ones. A sputtered or ALD film isn't made so, and its structure may differ.", "known_errors": "At 34 sites r²SCAN's search was repeated with twice the effort and another seed. Of their 50 lowest barriers, 37 stayed within 0.05 eV. The rest moved by a median of 24%, and three several-fold, mostly as the defect began in another form. At the full cutoff and with opposite finite differences, 12 hops' r²SCAN prefactors moved by 0.08 of a decade (root mean square; 20%), but the harmonic approximation itself wasn't tested. Converged again in cells eight times as large, in r²SCAN at the lower cutoff, 61 barriers moved by 0.10 eV (root mean square; 12% of their mean), and most where the defect rearranges the film widely. Nine more had saddles whose filled level lay over r²SCAN's conduction edge or within 0.3 eV of it, and at least four of those ionised. Even with their electrons kept at the defect, the nine fell by 25% on average (17% in HSE06 at those structures), and two by over 75%. At the same structures, 31 r²SCAN barriers differed in VASP by 0.05 eV (root mean square; 6%). Against the RPA at the same structures, 36 barriers of defects with H were on average 12% lower in r²SCAN, and 7 to 8% in HSE06 and DD-PBE0, while HISS's scattered by 12%. For 24 of bare vacancies, the root mean square difference was 5% in HSE06 and DD-PBE0, 10% in r²SCAN and 14% in HISS. ", "lab_check": "We found no measured barrier or rate that is known to be this defect's, so these values are unchecked. Models of films' anneals and transistors' drift that were built on like calculations have missed their tests against measurements.", "cell": {"atoms": "In24 Zn48 O84", "side_Å": 12.53, "film's_density_g/cm³": 6.17}, "site": "cell 2, site 115 (In3Zn), an O that was chosen at random, apart from its cell's others", "charges": [{"charge": "+2", "start": {"vacant_O_site_in_the_perfect_film": {"its_metals_(and_how_many_O_each_has)": "Zn at 1.99 Å (4 O), In at 2.17 Å (6 O), In at 2.19 Å (6 O), In at 2.35 Å (5 O)", "Bader_charge_e": -1.31, "electron's_potential_energy_over_the_mean_at_O_eV": 0.08}}, "search": "12 relaxations at neighbouring places, 24 NEBs and 23 saddles", "hops": [{"hop": "the vacancy moves", "saddles_on_the_way": 3, "at_the_highest": "a rearrangement on the way", "film's_change": {"furthest_move": "O by 3.44 Å", "move_over_0.5_Å": "7 O, 5 Zn and 3 In", "bonds_broken": "5 In–O and 9 Zn–O", "bonds_made": "8 In–O and 6 Zn–O"}, "saddle": {"its_unstable_mode_moves_most": "O", "moving_O's_metals": "Zn at 1.85 Å (3 O), Zn at 1.97 Å (4 O), In at 2.17 Å (5 O)", "atoms_within_3.5_Å_of_the_moving_O_xyz": "O 0.00 0.00 0.00; Zn -0.01 1.71 -0.71; Zn 0.80 -1.65 0.72; In -1.86 -0.90 -0.67; O -1.12 -2.43 0.59; O 1.52 -0.99 2.42; O -1.49 1.89 -1.88; In 0.06 0.48 3.05; O -3.14 0.60 0.10; O -1.47 -0.72 -2.79; O -1.77 -0.24 2.75; Zn 0.35 -0.02 -3.33; O 1.22 3.16 -0.61; O 1.36 -3.20 -0.29", "imaginary_wavenumber_cm⁻¹": 60}, "end": {"metals_about_the_emptied_site": "InZn3"}, "end_over_the_start_eV": {"r²SCAN": -1.78, "HSE06": -1.66, "DD-PBE0": -1.67, "HISS": -1.67, "HSE06, relaxed": -1.65}, "barrier_eV": {"r²SCAN": 0.32, "HSE06": 0.33, "DD-PBE0": 0.33, "HISS": 0.27, "HSE06, relaxed": 0.33}, "barrier's_range_across_methods": {"eV": 0.06, "percent_of_their_mean": 19}, "zero-point_change_eV": 0.01, "other_saddles_that_slow_it": [{"over_r²SCAN's_highest_eV": {"r²SCAN": -0.04, "HSE06": -0.03, "DD-PBE0": -0.03, "HISS": 0.04}, "imaginary_wavenumber_cm⁻¹": 101, "zero-point_change_eV": -0.01, "prefactor_THz": {"100 °C": 7.2, "250 °C": 7.4, "400 °C": 7.5}}, {"over_r²SCAN's_highest_eV": {"r²SCAN": -0.08, "HSE06": 0.0, "DD-PBE0": -0.01, "HISS": 0.03}, "imaginary_wavenumber_cm⁻¹": 40, "zero-point_change_eV": 0.02, "prefactor_THz": {"100 °C": 1.6, "250 °C": 1.8, "400 °C": 1.9}}], "rates": {"100 °C": {"prefactor_THz": 4.9, "log10_of_the_rate_per_second": {"r²SCAN": 8.2, "HSE06": 7.6, "DD-PBE0": 7.7, "HISS": 7.9, "HSE06, relaxed": 7.6}, "range_in_decades": 0.6}, "250 °C": {"prefactor_THz": 5.7, "log10_of_the_rate_per_second": {"r²SCAN": 9.4, "HSE06": 8.9, "DD-PBE0": 9.0, "HISS": 9.1, "HSE06, relaxed": 8.9}, "range_in_decades": 0.4}, "400 °C": {"prefactor_THz": 6.0, "log10_of_the_rate_per_second": {"r²SCAN": 10.0, "HSE06": 9.6, "DD-PBE0": 9.7, "HISS": 9.8, "HSE06, relaxed": 9.7}, "range_in_decades": 0.4}}, "notes": ["Its rates count the other saddles given too, while the barrier and the prefactor beside them are those of r²SCAN's highest alone. A height over it is from single points at both saddles, as the search left them, with spin tested only at a narrow gap. Relaxed HSE06 takes HSE06's."]}, {"hop": "the vacancy moves", "saddles_on_the_way": 1, "film's_change": {"furthest_move": "O by 2.81 Å", "move_over_0.5_Å": "3 O, 1 In and 1 Zn", "bonds_broken": "2 In–O and 3 Zn–O", "bonds_made": "4 In–O and 1 Zn–O"}, "saddle": {"its_unstable_mode_moves_most": "O", "moving_O's_metals": "Zn at 1.98 Å (4 O), In at 2.08 Å (5 O), In at 2.40 Å (6 O), In at 2.63 Å (6 O)", "atoms_within_3.5_Å_of_the_moving_O_xyz": "O 0.00 0.00 0.00; Zn 0.36 -1.49 -1.25; In -0.76 1.61 1.07; In 2.36 0.02 0.46; O 1.98 -0.19 -1.61; In 0.54 1.25 -2.24; O 1.31 1.61 1.74; O -0.79 -0.55 -2.61; O 2.29 -1.28 2.11; Zn -2.58 -0.98 -2.05; O 1.24 3.03 -1.09; O -2.78 2.04 0.59", "imaginary_wavenumber_cm⁻¹": 99}, "end": {"metals_about_the_emptied_site": "In2Zn"}, "end_over_the_start_eV": {"r²SCAN": -0.38, "HSE06": -0.3, "DD-PBE0": -0.29, "HISS": -0.16, "HSE06, relaxed": -0.29}, "barrier_eV": {"r²SCAN": 0.65, "HSE06": 0.75, "DD-PBE0": 0.75, "HISS": 0.93, "HSE06, relaxed": 0.76}, "barrier's_range_across_methods": {"eV": 0.28, "percent_of_their_mean": 37}, "zero-point_change_eV": -0.04, "rates": {"100 °C": {"prefactor_THz": 8.2, "log10_of_the_rate_per_second": {"r²SCAN": 4.1, "HSE06": 2.8, "DD-PBE0": 2.7, "HISS": 0.3, "HSE06, relaxed": 2.7}, "range_in_decades": 3.8}, "250 °C": {"prefactor_THz": 7.2, "log10_of_the_rate_per_second": {"r²SCAN": 6.6, "HSE06": 5.6, "DD-PBE0": 5.6, "HISS": 3.9, "HSE06, relaxed": 5.6}, "range_in_decades": 2.7}, "400 °C": {"prefactor_THz": 6.8, "log10_of_the_rate_per_second": {"r²SCAN": 8.0, "HSE06": 7.2, "DD-PBE0": 7.2, "HISS": 5.8, "HSE06, relaxed": 7.2}, "range_in_decades": 2.1}}}, {"hop": "the vacancy moves", "saddles_on_the_way": 1, "film's_change": {"furthest_move": "O by 1.85 Å", "move_over_0.5_Å": "4 O and 1 Zn", "bonds_broken": "2 Zn–O", "bonds_made": "1 Zn–O"}, "saddle": {"its_unstable_mode_moves_most": "O", "moving_O's_metals": "In at 2.00 Å (5 O), In at 2.04 Å (4 O)", "atoms_within_3.5_Å_of_the_moving_O_xyz": "O 0.00 0.00 0.00; In 1.26 0.26 1.53; In -1.99 0.39 0.21; O -2.07 -0.01 -1.79; Zn 1.08 1.08 -2.27; Zn -0.57 -2.92 0.54; In -0.71 -1.44 -2.56; O 2.62 -1.38 0.63; O 1.44 -0.78 -2.59; Zn 2.02 -2.03 -1.11; O 0.12 -2.86 -1.23; O 2.96 1.37 1.22", "imaginary_wavenumber_cm⁻¹": 132}, "end": {"metals_about_the_emptied_site": "In2Zn"}, "end_over_the_start_eV": {"r²SCAN": 0.4, "HSE06": 0.5, "DD-PBE0": 0.5, "HISS": 0.61, "HSE06, relaxed": 0.49}, "barrier_eV": {"r²SCAN": 0.68, "HSE06": 0.71, "DD-PBE0": 0.71, "HISS": 0.79, "HSE06, relaxed": 0.71}, "barrier's_range_across_methods": {"eV": 0.11, "percent_of_their_mean": 15}, "zero-point_change_eV": -0.01, "rates": {"100 °C": {"prefactor_THz": 5.0, "log10_of_the_rate_per_second": {"r²SCAN": 3.5, "HSE06": 3.1, "DD-PBE0": 3.1, "HISS": 2.0, "HSE06, relaxed": 3.1}, "range_in_decades": 1.4}, "250 °C": {"prefactor_THz": 4.9, "log10_of_the_rate_per_second": {"r²SCAN": 6.1, "HSE06": 5.9, "DD-PBE0": 5.8, "HISS": 5.1, "HSE06, relaxed": 5.9}, "range_in_decades": 1.0}, "400 °C": {"prefactor_THz": 4.9, "log10_of_the_rate_per_second": {"r²SCAN": 7.6, "HSE06": 7.4, "DD-PBE0": 7.4, "HISS": 6.8, "HSE06, relaxed": 7.4}, "range_in_decades": 0.8}}}]}, {"charge": "0", "start": {"vacant_O_site_in_the_perfect_film": {"its_metals_(and_how_many_O_each_has)": "Zn at 1.99 Å (4 O), In at 2.17 Å (6 O), In at 2.19 Å (6 O), In at 2.35 Å (5 O)", "Bader_charge_e": -1.31, "electron's_potential_energy_over_the_mean_at_O_eV": 0.08}, "trapped_electrons": {"of_the_highest_filled_level": "In with 3 O has 21% (and gains 0.80 e), Zn with 3 O has 11% (and gains 0.26 e)", "closest_of_those_metals": "In–Zn at 2.77 Å, against 3.63 in the perfect film"}}, "search": "13 relaxations at neighbouring places, 11 NEBs and 13 saddles", "ionising": "It can give electrons to the conduction band. In r²SCAN the lowest such way found has its top 0.14 eV over the start. That is only an upper bound, and has no rate, since the band lies well over its true edge at this k-point.", "hops": "None with a converged saddle and its electrons trapped all the way was found within about 3.5 eV, which doesn't show that there is none."}], "note_on_the_runs": "A run of rough relaxations has up to four, with the time of all and the steps of the longest.", "run_times": ["rough r²SCAN relaxations of a search, in our DFT code, 7 runs (155 atoms): 73 to 1,536 s each on 4 vCPUs (AMD EPYC, Intel Xeon).", "rough r²SCAN bands, with their saddles and descents, in our DFT code, 32 runs (155 atoms): 73 to 2,818 s each on 8 vCPUs (AMD EPYC, Intel Xeon).", "rough r²SCAN bands, with their saddles and descents, in our DFT code, 3 runs (155 atoms): 442 to 1,585 s each on 4 vCPUs (AMD EPYC).", "r²SCAN saddle search and single point, in our DFT code, 4 runs (155 atoms): 248 to 522 s each on 8 vCPUs (AMD EPYC, Intel Xeon).", "single points in HSE06, DD-PBE0, HISS, with the search for lower states, in our DFT code, 6 runs (155 atoms): 38 to 55 s each on one H100.", "HSE06 saddle search and single point, in our DFT code, 3 runs (155 atoms): 28 to 31 s each on one H100.", "r²SCAN relaxation and single point, in our DFT code, 3 runs (155 atoms): 202 to 447 s each on 8 vCPUs (AMD EPYC, Intel Xeon).", "HSE06 relaxation and single point, in our DFT code, 3 runs (155 atoms): 25 to 27 s each on one H100.", "the whole cell's rough r²SCAN force constants, by finite differences, in our DFT code, 6 runs (155 atoms): 149 to 185 s each on one H100.", "single points in r²SCAN, HSE06, DD-PBE0, HISS, with the search for lower states, in our DFT code, 3 runs (155 atoms): 37 to 48 s each on one H100."]}